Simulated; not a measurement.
{"material": "Pa-3 SrN₂O₆(100) on Pnma Ca₂GeO₄(010)", "family": "junctions of semiconductors and insulators", "design": {"substrate": "Ca2GeO4", "film": "SrN2O6", "fit": 1}, "method": "One abrupt interface between two stoichiometric slabs in vacuum, at 0 K, with the film strained to the substrate. Indices are on the axes of each space group's standard setting. Each crystal was relaxed beforehand in r²SCAN+rVV10 in VASP. The learned potential PET-MAD ranked its faces and endings, and with D3 chose the arrangement, and but for magnetic metals and some other magnets set the film's thinning and inner displacements and each slab's far face, which DFT holds as they are. r²SCAN+rVV10 in our DFT code (PAW, 480 eV, dipole correction) relaxed up to 6 Å on each side of the interface, and the same atoms of each slab alone, for up to three pairs of endings. The values are those of the pair with the highest work of separation less the cost of its two cuts, which is the potential's less what the bare slabs gain in DFT. Band edges are those of the unstrained bulk crystals in HSE06, plus any spin–orbit shift from r²SCAN in VASP, lined up by the atoms' potentials in each slab's middle, and followed to the interface along any field there.", "check_against_measurements": {"summary": "The valence offsets were compared with published measurements on 103 pairs, whatever face was measured, and the conduction offsets on 40, many of them derived from measured gaps. They were 0.91 and 0.93 eV off (root mean square). Half of the valence offsets were within 0.38 eV, but 19 missed by over 1 eV, and the worst by 3.9 eV. Sorted afterwards, those with a face that is said to be made neutral by a partly filled plane, or with a warning of a field, did no better than predicting no change, and those with a gap of over 6 eV were about 1.2 eV off. The work and the dipole are unchecked. About a fifth of the library was added after this comparison: most of its magnets, ordered alloys and semimetals, every crystal of over 24 atoms, and those with Pr, Nd or a noble gas.", "properties": {"valence offset": {"bar": "missed, with a mean error in a change of 0.92 eV, against a bar of 0.35 and 1.76 for predicting no change", "least_change_taken_as_resolved": "0.95 eV"}, "conduction offset": {"bar": "missed, with a mean error in a change of 0.70 eV, against a bar of 0.35 and 1.42 for predicting no change", "least_change_taken_as_resolved": "0.95 eV"}}}, "warnings": ["Only those faces of Ca₂GeO₄ that have small cells were tried, so it may have one of lower energy.", "Only those faces of SrN₂O₆ that have small cells were tried, so it may have one of lower energy.", "Nothing tests how far the two crystals would react in time, or whether this interface could be grown. Other faces, endings or oxygen contents can give very different values."], "caution": "Some of these results are doubtful; see the notes after them.", "substrate": {"formula": "Ca2GeO4", "space_group": "Pnma", "lattice_lengths_A": [11.354, 6.769, 5.237], "face": "(010)", "cells_in_the_ending": 1, "outer_planes_before_relaxing": "CaO₂, Ca₂Ge₂O₄ at 1.7 Å (the cut goes through a plane of Ca₂O₄, and leaves it partly filled, with CaO₂)", "on_the_relaxed_bare_face": "each element's outermost atom lies at a depth of 0.0 Å for O, 0.0 Å for Ca and 1.4 Å for Ge", "hse06_gap_eV": 5.45, "r2scan_rvv10_gap_without_spin_orbit_coupling_eV": 4.23, "spin_orbit_coupling_included": true, "bare_ionisation_energy_eV": 6.72, "bare_electron_affinity_eV": 1.27}, "film": {"formula": "SrN2O6", "space_group": "Pa-3", "lattice_lengths_A": [7.684, 7.684, 7.684], "face": "(100)", "cells_in_the_ending": 1, "outer_planes_before_relaxing": "O₄, N₂ at 0.5 Å, Sr₂O₂ at 1.7 Å, O₂ at 1.9 Å", "on_the_relaxed_bare_face": "each element's outermost atom lies at a depth of 0.0 Å for O, 0.6 Å for N and 2.1 Å for Sr", "note": "The lattice lengths are the unstrained crystal's, and the bare levels the strained film's.", "hse06_gap_eV": 5.78, "r2scan_rvv10_gap_without_spin_orbit_coupling_eV": 4.31, "spin_orbit_coupling_included": true, "bare_ionisation_energy_eV": 9.63, "bare_electron_affinity_eV": 3.85}, "fit": "2 cells of SrN₂O₆(100) on 2 of Ca₂GeO₄(010), with [01-1] along [001], in 118.9 Å² and 348 atoms; the film is strained by +4.5% and −3.6% in the plane and +0.7% along its normal", "values": {"valence_offset_eV": -1.62, "conduction_offset_eV": -1.29, "work_of_separation_J_per_m2": 1.09, "shortest_distance_across_A": 2.32, "interface_dipole_eV": 1.29, "alignment": "staggered (type II), with the lower conduction edge in SrN₂O₆ and the higher valence edge in Ca₂GeO₄"}, "standard_errors": {}, "definitions": {"valence_offset_eV": "The film's valence edge less the substrate's.", "conduction_offset_eV": "The film's conduction edge less the substrate's.", "work_of_separation_J_per_m2": "The energy to part the interface into two relaxed slabs, with the film still strained.", "shortest_distance_across_A": "The shortest distance between an atom of the substrate and one of the film.", "interface_dipole_eV": "How far joining raises the film's levels against the substrate's, from where a common vacuum level puts them."}, "search": ["the learned potential PET-MAD, with D3's dispersion, relaxed 32 placings, and has a work of separation of 1.15 J/m² for this one", "Ca₂GeO₄ ends, before relaxing and in one cell of its face, in CaO₂, Ca₂Ge₂O₄ at 1.7 Å (the cut goes through a plane of Ca₂O₄, and leaves it partly filled, with CaO₂)", "SrN₂O₆ ends, before relaxing and in one cell of its face, in O₄, N₂ at 0.5 Å, Sr₂O₂ at 1.7 Å, O₂ at 1.9 Å"], "other_endings": [], "bonding": "shortest distance across 2.32 Å (Sr–O, the film's atom first); contacts within 1.17 times their covalent radii and 0.7 Å of both atoms' shortest: Sr–O 4.2 per nm² at 2.32–2.74 Å, O–Ca 11.8 per nm² at 2.40–2.80 Å, N–Ca 0.8 per nm² at 2.86 Å", "structure": {"cell_A": [[10.474, 0.0, 0.0], [0.0, 11.354, 0.0], [0.0, 0.0, 53.76]], "symbols": "Ca O O Ca Ca Ge Ge O O O O O O Ca Ca O O Ca Ca Ge Ge O O O O O O Ca Ca O O Ca Ca Ge Ge O O O O O O Ca Ca O O Ca Ca Ge Ge O O O O O O Ca Ca O O Ca Ca Ge Ge O O O O O O Ca Ca O O Ca Ca Ge Ge O O O O O O Ca Ca O O Ca Ca Ge Ge O O O O O O Ca Ca O O Ca Ca Ge Ge O O O O O O Ca Ca O O Ca Ca Ge Ge O O O O O O Ca Ca O O Ca Ca Ge Ge O O O O O O Ca Ca O O Ca Ca Ge Ge O O O O O O Ca Ca O O Ca Ca Ge Ge O O O O O O Ca O O O O N N O O Sr Sr O O N N O O O O O O O O N N O O Sr Sr O O N N O O O O O O O O N N O O Sr Sr O O N N O O O O O O O O N N O O Sr Sr O O N N O O O O O O O O N N O O Sr Sr O O N N O O O O O O O O N N O O Sr Sr O O N N O O O O O O O O N N O O Sr Sr O O N N O O O O O O O O N N O O Sr Sr O O N N O O O O O O O O N N O O Sr Sr O O N N O O O O O O O O N N O O Sr Sr O O N N O O O O", "substrate_atoms": 168, "positions_from_the_learned_potential_A": [[10.22, 0.56, 7.11], [4.71, 2.89, 7.52], [3.81, 9.83, 7.07], [2.7, 2.63, 8.88], [10.35, 8.16, 8.49], [5.04, 4.38, 8.48], [2.89, 10.29, 8.47], [3.56, 0.56, 8.75], [4.4, 6.03, 8.27], [1.52, 4.49, 8.65], [1.13, 10.41, 8.37], [3.62, 9.38, 9.82], [4.14, 3.94, 10.0], [2.71, 5.81, 9.97], [10.43, 11.23, 10.27], [1.4, 1.78, 10.53], [1.08, 7.64, 10.44], [2.65, 8.81, 11.91], [5.23, 3.23, 11.87], [0.38, 6.78, 11.83], [2.24, 1.06, 11.9], [1.51, 10.79, 11.91], [1.18, 5.2, 11.81], [3.87, 6.77, 11.85], [3.98, 1.03, 11.87], [1.13, 7.54, 13.27], [1.49, 1.86, 13.27], [0.0, 0.0, 13.56], [2.62, 5.68, 13.56], [4.11, 3.81, 13.85], [3.75, 9.49, 13.85], [2.58, 2.51, 15.25], [0.04, 8.18, 15.25], [4.88, 4.58, 15.25], [2.98, 10.26, 15.25], [3.73, 0.53, 15.25], [4.13, 6.2, 15.25], [1.39, 4.62, 15.25], [1.23, 10.3, 15.25], [3.75, 9.49, 16.65], [4.11, 3.81, 16.65], [2.62, 5.68, 16.94], [0.0, 0.0, 16.94], [1.49, 1.86, 17.24], [1.13, 7.54, 17.24], [2.66, 8.85, 18.64], [5.2, 3.17, 18.64], [0.36, 6.77, 18.64], [2.26, 1.09, 18.64], [1.51, 10.83, 18.64], [1.11, 5.15, 18.64], [3.85, 6.73, 18.64], [4.0, 1.05, 18.64], [1.13, 7.54, 20.04], [1.49, 1.86, 20.04], [0.0, 0.0, 20.33], [2.62, 5.68, 20.33], [4.11, 3.81, 20.62], [3.75, 9.49, 20.62], [2.59, 2.5, 22.02], [0.03, 8.19, 22.06], [4.86, 4.61, 22.0], [2.97, 10.27, 22.01], [3.74, 0.51, 22.0], [4.12, 6.23, 21.98], [1.37, 4.67, 22.02], [1.23, 10.24, 22.04], [3.72, 9.46, 23.39], [4.06, 3.89, 23.4], [2.65, 5.76, 23.75], [10.45, 11.22, 23.9], [1.41, 1.76, 23.82], [1.06, 7.61, 24.34], [2.67, 8.95, 25.33], [5.27, 3.1, 25.21], [0.31, 6.55, 25.54], [2.3, 1.22, 25.28], [1.64, 10.97, 25.55], [1.06, 4.98, 25.18], [3.85, 6.9, 25.33], [4.01, 1.25, 25.18], [0.83, 6.66, 27.2], [1.68, 2.31, 26.53], [1.87, 4.53, 27.26], [4.99, 0.56, 7.11], [9.95, 2.89, 7.52], [9.05, 9.83, 7.07], [7.94, 2.63, 8.88], [5.11, 8.16, 8.49], [10.28, 4.38, 8.48], [8.12, 10.29, 8.47], [8.8, 0.56, 8.75], [9.64, 6.03, 8.27], [6.76, 4.49, 8.65], [6.37, 10.41, 8.37], [8.86, 9.38, 9.82], [9.38, 3.94, 10.0], [7.95, 5.81, 9.97], [5.2, 11.23, 10.27], [6.63, 1.78, 10.53], [6.31, 7.64, 10.44], [7.88, 8.81, 11.91], [10.47, 3.23, 11.87], [5.62, 6.78, 11.83], [7.48, 1.06, 11.9], [6.74, 10.79, 11.91], [6.42, 5.2, 11.81], [9.11, 6.77, 11.85], [9.22, 1.03, 11.87], [6.37, 7.54, 13.27], [6.72, 1.86, 13.27], [5.24, 0.0, 13.56], [7.86, 5.68, 13.56], [9.34, 3.81, 13.85], [8.99, 9.49, 13.85], [7.81, 2.51, 15.25], [5.28, 8.18, 15.25], [10.11, 4.58, 15.25], [8.22, 10.26, 15.25], [8.97, 0.53, 15.25], [9.36, 6.2, 15.25], [6.62, 4.62, 15.25], [6.47, 10.3, 15.25], [8.99, 9.49, 16.65], [9.34, 3.81, 16.65], [7.86, 5.68, 16.94], [5.24, 0.0, 16.94], [6.72, 1.86, 17.24], [6.37, 7.54, 17.24], [7.9, 8.85, 18.64], [10.43, 3.17, 18.64], [5.6, 6.77, 18.64], [7.5, 1.09, 18.64], [6.74, 10.83, 18.64], [6.35, 5.15, 18.64], [9.09, 6.73, 18.64], [9.24, 1.05, 18.64], [6.37, 7.54, 20.04], [6.72, 1.86, 20.04], [5.24, 0.0, 20.33], [7.86, 5.68, 20.33], [9.34, 3.81, 20.62], [8.99, 9.49, 20.62], [7.82, 2.46, 22.05], [5.28, 8.2, 22.03], [10.11, 4.62, 21.99], [8.22, 10.25, 22.03], [9.0, 0.49, 22.04], [9.36, 6.23, 22.0], [6.6, 4.63, 22.0], [6.47, 10.27, 22.01], [8.98, 9.41, 23.39], [9.25, 3.86, 23.33], [7.82, 5.69, 23.69], [5.23, 11.29, 23.82], [6.65, 1.81, 23.92], [6.39, 7.55, 24.01], [7.87, 8.85, 25.35], [10.4, 3.02, 25.04], [5.57, 6.81, 25.4], [7.47, 1.1, 25.36], [6.86, 10.81, 25.35], [6.28, 5.17, 25.43], [9.04, 6.57, 25.43], [9.18, 1.21, 25.15], [6.41, 7.49, 26.8], [6.83, 2.1, 26.66], [7.8, 5.63, 27.11], [9.55, 6.66, 46.69], [1.79, 3.48, 46.2], [7.4, 6.31, 46.61], [2.04, 5.63, 46.01], [1.47, 4.57, 45.7], [8.48, 6.64, 46.09], [0.53, 4.59, 44.85], [8.48, 6.98, 44.85], [0.68, 1.68, 44.62], [0.57, 7.28, 44.61], [0.22, 10.21, 44.75], [3.23, 7.94, 44.61], [10.05, 10.19, 43.68], [3.25, 8.54, 43.51], [4.34, 8.79, 42.96], [9.75, 9.1, 43.14], [2.19, 8.88, 42.95], [9.72, 11.26, 43.12], [7.08, 8.43, 42.52], [10.06, 6.07, 42.41], [1.75, 5.98, 42.53], [7.13, 6.27, 42.34], [0.69, 5.69, 41.95], [7.43, 7.4, 41.89], [0.72, 5.0, 40.91], [8.06, 7.52, 40.83], [3.31, 10.15, 40.8], [8.54, 10.16, 40.8], [0.63, 9.64, 40.69], [3.79, 7.12, 40.77], [0.7, 9.1, 39.55], [4.32, 7.31, 39.65], [10.13, 8.67, 39.02], [4.42, 8.46, 39.16], [4.74, 6.34, 38.98], [1.78, 8.95, 38.96], [9.64, 6.12, 38.79], [2.13, 3.5, 38.75], [7.52, 5.81, 38.71], [1.79, 5.62, 38.57], [1.7, 4.47, 38.09], [8.56, 6.26, 38.2], [1.17, 4.3, 36.97], [8.49, 6.81, 37.06], [0.68, 1.65, 36.93], [0.69, 7.32, 36.93], [0.2, 10.37, 36.92], [3.34, 7.84, 36.82], [10.17, 10.15, 35.79], [3.29, 8.39, 35.68], [4.33, 8.83, 35.17], [10.07, 9.01, 35.28], [2.21, 8.53, 35.08], [9.73, 11.12, 35.13], [7.1, 8.3, 34.89], [10.06, 5.69, 34.92], [1.71, 5.99, 34.82], [7.45, 6.19, 34.69], [0.66, 5.55, 34.31], [7.53, 7.34, 34.21], [0.72, 5.0, 33.17], [8.06, 7.52, 33.1], [3.31, 10.15, 33.06], [8.54, 10.16, 33.07], [0.72, 10.02, 32.79], [3.67, 7.1, 32.93], [0.66, 9.07, 31.98], [4.23, 7.27, 31.84], [10.02, 8.66, 31.57], [4.67, 8.42, 31.54], [4.39, 6.32, 31.05], [1.71, 8.52, 31.57], [9.35, 5.78, 30.85], [2.04, 3.41, 31.11], [7.2, 5.97, 30.94], [1.7, 5.17, 29.9], [1.67, 3.92, 30.07], [8.27, 6.14, 30.36], [1.28, 3.22, 29.11], [8.29, 6.74, 29.23], [1.0, 0.7, 28.32], [0.46, 7.45, 29.38], [9.94, 9.89, 29.05], [3.06, 8.17, 29.25], [9.47, 9.75, 27.89], [2.97, 8.89, 28.23], [3.99, 9.17, 27.56], [9.04, 8.63, 27.53], [1.85, 9.31, 27.88], [9.48, 10.7, 27.1], [4.31, 0.99, 46.69], [7.03, 9.16, 46.2], [2.17, 0.64, 46.61], [7.27, 11.31, 46.01], [6.71, 10.24, 45.7], [3.24, 0.97, 46.09], [5.77, 10.27, 44.85], [3.24, 1.31, 44.85], [5.92, 7.36, 44.62], [5.81, 1.61, 44.61], [5.46, 4.53, 44.75], [8.46, 2.26, 44.61], [4.81, 4.51, 43.68], [8.49, 2.86, 43.51], [9.58, 3.11, 42.96], [4.51, 3.42, 43.14], [7.43, 3.2, 42.95], [4.48, 5.58, 43.12], [1.84, 2.75, 42.52], [4.82, 0.39, 42.41], [6.99, 0.3, 42.53], [1.9, 0.6, 42.34], [5.92, 0.01, 41.95], [2.2, 1.73, 41.89], [5.96, 10.68, 40.91], [2.83, 1.84, 40.83], [8.54, 4.47, 40.8], [3.3, 4.49, 40.8], [5.87, 3.96, 40.69], [9.03, 1.45, 40.77], [5.93, 3.42, 39.55], [9.56, 1.64, 39.65], [4.9, 2.99, 39.02], [9.66, 2.79, 39.16], [9.98, 0.67, 38.98], [7.02, 3.27, 38.96], [4.41, 0.45, 38.79], [7.37, 9.18, 38.75], [2.28, 0.14, 38.71], [7.03, 11.3, 38.57], [6.94, 10.15, 38.09], [3.32, 0.58, 38.2], [6.4, 9.98, 36.97], [3.25, 1.13, 37.06], [5.92, 7.33, 36.93], [5.92, 1.64, 36.93], [5.43, 4.69, 36.92], [8.58, 2.16, 36.82], [4.93, 4.47, 35.79], [8.52, 2.71, 35.68], [9.57, 3.15, 35.17], [4.83, 3.34, 35.28], [7.44, 2.85, 35.08], [4.49, 5.44, 35.13], [1.86, 2.62, 34.89], [4.83, 0.02, 34.92], [6.94, 0.32, 34.82], [2.21, 0.51, 34.69], [5.9, 11.23, 34.31], [2.3, 1.66, 34.21], [5.96, 10.68, 33.17], [2.83, 1.84, 33.1], [8.54, 4.47, 33.06], [3.3, 4.49, 33.07], [5.87, 4.14, 32.7], [9.23, 1.28, 32.64], [5.9, 3.48, 31.63], [9.79, 1.7, 31.59], [4.85, 3.3, 30.99], [9.78, 2.92, 31.35], [10.35, 0.89, 30.83], [6.98, 3.02, 31.24], [4.55, 0.27, 30.88], [7.3, 9.27, 30.71], [2.5, 11.08, 30.43], [7.53, 0.07, 30.59], [7.12, 10.36, 30.11], [3.57, 0.3, 30.12], [6.49, 10.36, 29.02], [3.65, 0.92, 29.01], [5.7, 7.77, 29.12], [6.2, 1.78, 28.92], [5.82, 5.01, 28.58], [9.27, 2.03, 28.32], [4.68, 4.84, 28.11], [9.01, 3.2, 28.11], [9.63, 3.88, 27.23], [4.31, 3.71, 27.69], [8.09, 3.77, 28.72], [3.9, 5.8, 28.05]], "relaxed_positions_A": [[10.22, 0.56, 7.11], [4.71, 2.89, 7.52], [3.81, 9.83, 7.07], [2.7, 2.63, 8.88], [10.35, 8.16, 8.49], [5.04, 4.38, 8.48], [2.89, 10.29, 8.47], [3.56, 0.56, 8.75], [4.4, 6.03, 8.27], [1.52, 4.49, 8.65], [1.13, 10.41, 8.37], [3.62, 9.38, 9.82], [4.14, 3.94, 10.0], [2.71, 5.81, 9.97], [10.43, 11.23, 10.27], [1.4, 1.78, 10.53], [1.08, 7.64, 10.44], [2.65, 8.81, 11.91], [5.23, 3.23, 11.87], [0.38, 6.78, 11.83], [2.24, 1.06, 11.9], [1.51, 10.79, 11.91], [1.18, 5.2, 11.81], [3.87, 6.77, 11.85], [3.98, 1.03, 11.87], [1.13, 7.54, 13.27], [1.49, 1.86, 13.27], [0.0, 0.0, 13.56], [2.62, 5.68, 13.56], [4.11, 3.81, 13.85], [3.75, 9.49, 13.85], [2.58, 2.51, 15.25], [0.04, 8.18, 15.25], [4.88, 4.58, 15.25], [2.98, 10.26, 15.25], [3.73, 0.53, 15.25], [4.13, 6.2, 15.25], [1.39, 4.62, 15.25], [1.23, 10.3, 15.25], [3.75, 9.49, 16.65], [4.11, 3.81, 16.65], [2.62, 5.68, 16.94], [0.0, 0.0, 16.94], [1.49, 1.86, 17.24], [1.13, 7.54, 17.24], [2.66, 8.85, 18.64], [5.2, 3.17, 18.64], [0.36, 6.77, 18.64], [2.26, 1.09, 18.64], [1.51, 10.83, 18.64], [1.11, 5.15, 18.64], [3.85, 6.73, 18.64], [4.0, 1.05, 18.64], [1.13, 7.54, 20.04], [1.49, 1.86, 20.04], [0.0, 0.0, 20.33], [2.62, 5.68, 20.33], [4.11, 3.81, 20.62], [3.75, 9.49, 20.62], [2.6, 2.49, 21.98], [0.03, 8.19, 22.02], [4.86, 4.62, 22.0], [2.98, 10.28, 22.01], [3.75, 0.51, 22.02], [4.12, 6.24, 22.0], [1.37, 4.67, 22.03], [1.24, 10.25, 22.06], [3.72, 9.47, 23.41], [4.06, 3.89, 23.4], [2.65, 5.76, 23.75], [10.46, 11.2, 23.91], [1.43, 1.72, 23.8], [1.05, 7.63, 24.33], [2.66, 8.94, 25.32], [5.29, 3.09, 25.17], [0.31, 6.56, 25.53], [2.34, 1.23, 25.24], [1.66, 11.0, 25.63], [1.06, 4.99, 25.18], [3.84, 6.89, 25.36], [4.05, 1.22, 25.19], [0.86, 6.7, 27.19], [1.73, 2.34, 26.49], [1.88, 4.54, 27.24], [4.99, 0.56, 7.11], [9.95, 2.89, 7.52], [9.05, 9.83, 7.07], [7.94, 2.63, 8.88], [5.11, 8.16, 8.49], [10.28, 4.38, 8.48], [8.12, 10.29, 8.47], [8.8, 0.56, 8.75], [9.64, 6.03, 8.27], [6.76, 4.49, 8.65], [6.37, 10.41, 8.37], [8.86, 9.38, 9.82], [9.38, 3.94, 10.0], [7.95, 5.81, 9.97], [5.2, 11.23, 10.27], [6.63, 1.78, 10.53], [6.31, 7.64, 10.44], [7.88, 8.81, 11.91], [10.47, 3.23, 11.87], [5.62, 6.78, 11.83], [7.48, 1.06, 11.9], [6.74, 10.79, 11.91], [6.42, 5.2, 11.81], [9.11, 6.77, 11.85], [9.22, 1.03, 11.87], [6.37, 7.54, 13.27], [6.72, 1.86, 13.27], [5.24, 0.0, 13.56], [7.86, 5.68, 13.56], [9.34, 3.81, 13.85], [8.99, 9.49, 13.85], [7.81, 2.51, 15.25], [5.28, 8.18, 15.25], [10.11, 4.58, 15.25], [8.22, 10.26, 15.25], [8.97, 0.53, 15.25], [9.36, 6.2, 15.25], [6.62, 4.62, 15.25], [6.47, 10.3, 15.25], [8.99, 9.49, 16.65], [9.34, 3.81, 16.65], [7.86, 5.68, 16.94], [5.24, 0.0, 16.94], [6.72, 1.86, 17.24], [6.37, 7.54, 17.24], [7.9, 8.85, 18.64], [10.43, 3.17, 18.64], [5.6, 6.77, 18.64], [7.5, 1.09, 18.64], [6.74, 10.83, 18.64], [6.35, 5.15, 18.64], [9.09, 6.73, 18.64], [9.24, 1.05, 18.64], [6.37, 7.54, 20.04], [6.72, 1.86, 20.04], [5.24, 0.0, 20.33], [7.86, 5.68, 20.33], [9.34, 3.81, 20.62], [8.99, 9.49, 20.62], [7.82, 2.45, 22.02], [5.29, 8.2, 22.0], [10.1, 4.62, 21.99], [8.23, 10.25, 22.03], [9.01, 0.49, 22.07], [9.35, 6.24, 22.01], [6.6, 4.63, 22.02], [6.48, 10.28, 22.02], [8.98, 9.4, 23.4], [9.25, 3.86, 23.33], [7.82, 5.68, 23.69], [5.28, 11.26, 23.82], [6.69, 1.79, 23.93], [6.38, 7.55, 24.02], [7.88, 8.83, 25.34], [10.43, 3.02, 25.0], [5.56, 6.8, 25.4], [7.5, 1.1, 25.38], [6.88, 10.81, 25.42], [6.27, 5.15, 25.44], [9.03, 6.56, 25.45], [9.22, 1.2, 25.22], [6.41, 7.46, 26.81], [6.86, 2.12, 26.67], [7.79, 5.57, 27.09], [9.53, 6.71, 46.64], [1.77, 3.53, 46.14], [7.39, 6.36, 46.55], [2.02, 5.68, 45.95], [1.45, 4.61, 45.64], [8.46, 6.69, 46.03], [0.51, 4.64, 44.8], [8.46, 7.03, 44.79], [0.67, 1.73, 44.56], [0.55, 7.33, 44.55], [0.2, 10.26, 44.69], [3.21, 7.99, 44.56], [10.03, 10.24, 43.62], [3.24, 8.59, 43.45], [4.32, 8.84, 42.9], [9.73, 9.15, 43.08], [2.17, 8.93, 42.9], [9.7, 11.3, 43.06], [7.06, 8.48, 42.47], [10.04, 6.12, 42.35], [1.74, 6.03, 42.48], [7.12, 6.32, 42.28], [0.67, 5.74, 41.9], [7.42, 7.45, 41.84], [0.71, 5.05, 40.85], [8.05, 7.57, 40.78], [3.29, 10.2, 40.74], [8.52, 10.21, 40.75], [0.62, 9.69, 40.63], [3.78, 7.17, 40.71], [0.68, 9.14, 39.49], [4.3, 7.36, 39.59], [10.12, 8.72, 38.96], [4.4, 8.51, 39.11], [4.72, 6.39, 38.92], [1.76, 8.99, 38.9], [9.63, 6.17, 38.73], [2.12, 3.55, 38.7], [7.5, 5.86, 38.65], [1.77, 5.67, 38.51], [1.68, 4.52, 38.03], [8.54, 6.31, 38.14], [1.15, 4.35, 36.92], [8.47, 6.85, 37.0], [0.67, 1.7, 36.88], [0.67, 7.37, 36.87], [0.18, 10.42, 36.86], [3.33, 7.89, 36.77], [10.15, 10.2, 35.73], [3.27, 8.43, 35.62], [4.32, 8.88, 35.12], [10.05, 9.06, 35.22], [2.19, 8.58, 35.02], [9.71, 11.16, 35.07], [7.08, 8.35, 34.83], [10.05, 5.74, 34.86], [1.69, 6.04, 34.76], [7.43, 6.24, 34.64], [0.65, 5.6, 34.26], [7.52, 7.38, 34.16], [0.71, 5.05, 33.11], [8.05, 7.57, 33.04], [3.29, 10.2, 33.01], [8.52, 10.21, 33.01], [0.7, 10.02, 32.79], [3.64, 7.16, 32.93], [0.64, 9.08, 31.97], [4.23, 7.31, 31.84], [10.0, 8.68, 31.56], [4.66, 8.45, 31.52], [4.38, 6.33, 31.07], [1.69, 8.54, 31.55], [9.37, 5.78, 30.85], [2.0, 3.47, 31.12], [7.21, 5.92, 30.97], [1.65, 5.14, 29.77], [1.66, 3.89, 30.02], [8.27, 6.11, 30.36], [1.35, 3.11, 29.09], [8.26, 6.7, 29.24], [1.04, 0.62, 28.11], [0.43, 7.45, 29.34], [9.9, 9.96, 29.03], [3.06, 8.12, 29.24], [9.47, 9.71, 27.87], [2.95, 8.88, 28.25], [3.96, 9.18, 27.57], [8.98, 8.59, 27.61], [1.82, 9.3, 27.92], [9.55, 10.57, 26.97], [4.29, 1.03, 46.64], [7.01, 9.2, 46.14], [2.15, 0.68, 46.55], [7.26, 11.36, 45.95], [6.69, 10.29, 45.64], [3.22, 1.01, 46.03], [5.75, 10.32, 44.8], [3.22, 1.35, 44.79], [5.9, 7.4, 44.56], [5.79, 1.65, 44.55], [5.44, 4.58, 44.69], [8.44, 2.31, 44.56], [4.79, 4.56, 43.62], [8.47, 2.91, 43.45], [9.56, 3.16, 42.9], [4.49, 3.47, 43.08], [7.41, 3.25, 42.9], [4.46, 5.63, 43.06], [1.83, 2.8, 42.47], [4.81, 0.44, 42.35], [6.97, 0.35, 42.48], [1.88, 0.64, 42.28], [5.91, 0.06, 41.9], [2.18, 1.77, 41.84], [5.94, 10.73, 40.85], [2.81, 1.89, 40.78], [8.52, 4.52, 40.74], [3.28, 4.53, 40.75], [5.85, 4.01, 40.63], [9.01, 1.49, 40.71], [5.92, 3.47, 39.49], [9.54, 1.68, 39.59], [4.88, 3.04, 38.96], [9.64, 2.84, 39.11], [9.96, 0.71, 38.92], [7.0, 3.32, 38.9], [4.39, 0.49, 38.73], [7.35, 9.23, 38.7], [2.26, 0.19, 38.65], [7.01, 11.35, 38.51], [6.92, 10.2, 38.03], [3.3, 0.63, 38.14], [6.39, 10.02, 36.92], [3.23, 1.18, 37.0], [5.9, 7.38, 36.88], [5.91, 1.69, 36.87], [5.42, 4.74, 36.86], [8.56, 2.21, 36.77], [4.91, 4.52, 35.73], [8.51, 2.76, 35.62], [9.55, 3.2, 35.12], [4.81, 3.38, 35.22], [7.43, 2.9, 35.02], [4.47, 5.49, 35.07], [1.84, 2.67, 34.83], [4.81, 0.06, 34.86], [6.93, 0.37, 34.76], [2.19, 0.56, 34.64], [5.88, 11.27, 34.26], [2.28, 1.71, 34.16], [5.94, 10.73, 33.11], [2.81, 1.89, 33.04], [8.52, 4.52, 33.01], [3.28, 4.53, 33.01], [5.85, 4.17, 32.71], [9.07, 1.41, 32.71], [5.86, 3.5, 31.64], [9.68, 1.72, 31.64], [4.8, 3.3, 31.02], [9.74, 2.93, 31.33], [10.2, 0.82, 30.95], [6.94, 3.04, 31.22], [4.48, 0.26, 30.89], [7.29, 9.29, 30.7], [2.44, 11.1, 30.39], [7.47, 0.09, 30.62], [7.07, 10.38, 30.12], [3.52, 0.29, 30.09], [6.44, 10.39, 29.02], [3.64, 0.87, 28.98], [5.7, 7.76, 29.09], [6.17, 1.82, 28.89], [5.85, 4.93, 28.61], [9.34, 2.0, 28.3], [4.7, 4.82, 28.13], [9.07, 3.17, 28.11], [9.68, 3.89, 27.24], [4.29, 3.7, 27.72], [8.14, 3.73, 28.74], [3.95, 5.81, 28.06]], "largest_force_eV_per_A": 0.247}, "notes_on_the_results": {"warnings": ["Ca₂GeO₄'s bare levels, and so the dipole, are those of its partly filled plane, and may be far from a real surface's. So may the line-up, where the crystals hardly bond.", "The joined cell has rearranged, moving an atom of Ca in Ca₂GeO₄ by 1.4 Å and an atom of O in SrN₂O₆ by 1.8 Å, and another search could end elsewhere.", "In the joined cell, through much of the slab of SrN₂O₆, some distances between neighbours have changed by about 0.4 Å beyond any strain, so it may no longer have the structure that is named."]}, "run_times": ["structure search with the learned potential PET-MAD and D3 (348 atoms): 1,719 s on 16 vCPUs (AMD EPYC).", "r²SCAN+rVV10 potentials and edges of a bulk crystal in our DFT code, 2 runs (28 to 36 atoms): 6 to 8 s each on 16 vCPUs (AMD EPYC).", "HSE06 band edges of a bulk crystal in our DFT code, 2 runs (28 to 36 atoms): 16 to 22 s each on 60 vCPUs (AMD EPYC).", "r²SCAN+rVV10 relaxation of a slab in our DFT code, 4 runs (168 to 348 atoms): 553 to 3,882 s each on 16 vCPUs (Intel Xeon).", "r²SCAN+rVV10 single point of a slab in our DFT code, 3 runs (168 to 348 atoms): 102 to 414 s each on 16 vCPUs (Intel Xeon)."]}